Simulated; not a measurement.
{"formula": "FrAcMnSe3", "space_group": "Cmcm", "property": "orbital make-up of the electronic states", "method": {"name": "r²SCAN+rVV10, with Löwdin's projections of the states", "program": "our DFT code", "known_error": "In our tests on 61 crystals, our DFT code and VASP agreed within 0.05 eV on a centre and 1 point on a share nine times in ten, but another choice of orbitals often changes a share by 10 to 60% of itself, and typically moves a centre by 0.1 eV, or by 0.3 for an early metal's d and 0.7 for a metal's p."}, "notes": ["Our DFT code projects the states on free atoms' orbitals, made orthogonal by Löwdin's method, and our own script averages over energy, so counts and shares are approximate.", "A shell's centre is the mean energy of the middle 80% of its filled states, over all its element's atoms, and its marks are the means around their 10% and 90% points. Its count includes its share of the bonds, so a formally empty shell has one too.", "Energies are from the valence-band top, and states are counted down to −12 eV, or −17 for Ac 6d and Se 4p. A shell may have gaps between its marks, so its centre is a mean and needn't be a level. Weight in a distant band can pull a mark far out, and the centre too.", "The shares of the highest filled and the lowest empty state are means over any states that are degenerate with them. Those within 0.3 eV can differ, since a flatter band nearby can outweigh that state.", "The rest of the states lies in shells that aren't named, such as most elements' outer s, or in no orbital, as between the atoms. Most metals' empty p shells aren't projected on, so their neighbours' counts and shares take in part of that weight.", "The d shell of Ac is wide enough to take in part of the neighbours' states, so its weight in the filled states can be too high.", "The f shell of Ac is empty in the free atom, so its count is mixed in from other states, and its weight in the filled states depends much on the projection.", "r²SCAN puts the empty f levels of Ac too low, so their share of the lowest empty states can be too high.", "These states are calculated without spin–orbit coupling, which would split Se 4p.", "The remaining notes are on the crystal's structure and ground state.", "Nearly all the compounds of Fr from which the hull is built are copies of like elements' compounds, so a missing competing phase is likelier than usual.", "Without a U, the gap in r²SCAN+rVV10 of a compound with moments on an open d shell can be several times too narrow.", "r²SCAN+rVV10 can choose the wrong magnetic order, or give one to a crystal that really has none."], "structure": {"cell": {"a": 4.48, "b": 15.821, "c": 11.979}, "sites": [["Fr", "4c", 0, 0.2614, 0.25], ["Mn", "4c", 0, 0.5413, 0.25], ["Ac", "4a", 0, 0, 0], ["Se", "4c", 0, 0.9516, 0.25], ["Se", "8f", 0, 0.3763, 0.5719]], "relaxed_in": "r²SCAN+rVV10", "starting_structure": "a guess, made by putting other elements into another crystal's structure, with its cell estimated from like compounds, by learned potentials and a fit to DFT's volumes"}, "values": {"filled_shells": {"Mn 3d": {"electrons_per_atom": 5.3, "centre_eV": -2.53, "lower_mark_eV": -3.3, "upper_mark_eV": -0.6}, "Ac 6d": {"electrons_per_atom": 1.9, "centre_eV": null, "lower_mark_eV": null, "upper_mark_eV": -0.9}, "Ac 5f": {"electrons_per_atom": 0.5, "centre_eV": -2.27, "lower_mark_eV": -10.3, "upper_mark_eV": -0.4}, "Se 4p": {"electrons_per_atom": 4.8, "centre_eV": -1.64, "lower_mark_eV": -3.3, "upper_mark_eV": -0.4}}, "shares_within_0.3_eV_of_the_valence_band_top_percent": {"Se 4p": 69, "Mn 3d": 22, "Ac 5f": 3, "Ac 6d": 1, "the rest": 4}, "shares_within_0.3_eV_of_the_conduction_band_bottom_percent": {"Mn 3d": 49, "Ac 6d": 33, "Se 4p": 6, "Ac 5f": 4, "the rest": 9}, "shares_of_the_highest_filled_state_percent": {"Se 4p": 74, "Mn 3d": 18, "Ac 5f": 3, "Ac 6d": 1, "the rest": 3}, "shares_of_the_lowest_empty_state_percent": {"Mn 3d": 48, "Ac 6d": 38, "Ac 5f": 5, "Se 4p": 4, "the rest": 5}}, "ground_state": {"method": "r²SCAN+rVV10", "program": "our DFT code", "energy_above_hull_meV_per_atom": 41, "magnetic_order": "antiferromagnetic"}, "notes_on_the_results": {"notes": ["Part of Ac 6d lies far down, among the s bands, which pull its lower mark down to −11.8 eV, and can pull its centre too, which comes out at −3.31 eV, so neither is given as a value."]}, "run_times": {"this_property": ["Our DFT code, r²SCAN+rVV10 single point with density of states (24 atoms, 36 k-points, 245-point k-mesh for the density of states, spin-polarised): 8.9 min on 16 vCPUs (Intel Xeon)."]}}